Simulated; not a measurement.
{"formula": "RaSrPdO2F2", "space_group": "I4mm", "property": "orbital make-up of the electronic states", "method": {"name": "r²SCAN, with Löwdin's projections of the states", "program": "our DFT code", "known_error": "In our tests on 61 crystals, our DFT code and VASP agreed within 0.05 eV on a centre and 1 point on a share nine times in ten, but another choice of orbitals often changes a share by 10 to 60% of itself, and typically moves a centre by 0.1 eV, or by 0.3 for an early metal's d and 0.7 for a metal's p."}, "notes": ["Our DFT code projects the states on free atoms' orbitals, made orthogonal by Löwdin's method, and our own script averages over energy, so counts and shares are approximate.", "A shell's centre is the mean energy of the middle 80% of its filled states, over all its element's atoms, and its marks are the means around their 10% and 90% points. Its count includes its share of the bonds, so a formally empty shell has one too.", "What a shell has below the lowest energy that is counted, as in the 2s bands of N, O and F, is left out, so its count can be short.", "Energies are from the Fermi level, and states are counted down to −12 eV. A shell may have gaps between its marks, so its centre is a mean and needn't be a level. Weight in a distant band can pull a mark far out, and the centre too.", "Densities of states are of both spins, and are converged to about 5%, except beside narrow peaks and in dips. Those at the Fermi level are averaged over about 0.1 eV, so beside a steep edge they take in its tail.", "The rest of the states lies in shells that aren't named, such as most elements' outer s, or in no orbital, as between the atoms. Most metals' empty p shells aren't projected on, so their neighbours' counts and shares take in part of that weight.", "The empty d shells of Ra and Sr are projected on for the shares, and not for the counts.", "The d shells of Ra and Sr are wide enough to take in part of the neighbours' states, so their weight at the Fermi level can be too high.", "The values leave out spin–orbit coupling.", "The remaining notes are on the crystal's structure and ground state.", "Nearly all the compounds of Ra from which the hull is built are copies of like elements' compounds, so a missing competing phase is likelier than usual."], "values": {"filled_shells": {"Pd 4d": {"electrons_per_atom": 8.6, "centre_eV": -2.46, "lower_mark_eV": -5.1, "upper_mark_eV": -0.4}, "O 2p": {"electrons_per_atom": 5.1, "centre_eV": -2.69, "lower_mark_eV": -5.3, "upper_mark_eV": -0.4}, "F 2p": {"electrons_per_atom": 5.8, "centre_eV": -4.16, "lower_mark_eV": -4.8, "upper_mark_eV": -3.5}}, "states_at_the_fermi_level_per_eV_per_atom": 0.26, "mean_states_per_eV_per_atom_in_ranges_from_the_fermi_level": {"−1.5 to 0 eV": 0.57, "−0.3 to 0 eV": 0.82, "0 to 0.3 eV": 0.072, "0 to 1.5 eV": 0.086}, "shares_at_the_fermi_level_percent": {"Pd 4d": 49, "O 2p": 44, "Ra 6d": 2, "Sr 4d": 1, "F 2p": 1, "the rest": 4}, "states_at_the_fermi_level_per_eV_per_atom_of_its_element": {"Ra 6d": 0.027, "Sr 4d": 0.025, "Pd 4d": 0.87, "O 2p": 0.4, "F 2p": 0.005}}, "structure": {"cell": {"a": 4.11, "c": 13.838}, "sites": [["Ra", "2a", 0, 0, 0], ["Sr", "2a", 0, 0, 0.2706], ["Pd", "2a", 0, 0, 0.6384], ["O", "4b", 0, 0.5, 0.1512], ["F", "4b", 0, 0.5, 0.3751]], "relaxed_in": "r²SCAN", "starting_structure": "a guess, made by putting other elements into another crystal's structure, with its cell estimated from like compounds, by learned potentials and a fit to DFT's volumes"}, "ground_state": {"method": "r²SCAN", "program": "our DFT code", "energy_above_hull_meV_per_atom": 88, "magnetic_order": "none"}, "notes_on_the_results": {"notes": ["Within 1.5 eV of the Fermi level the density of states, per eV and atom and averaged over about 0.1 eV, is highest (0.91) at −0.20 eV. It stays above half of that from −0.58 to −0.03 eV. Within 1.5 eV of the Fermi level it is lowest (0.038) at +0.25 eV.", "The remaining notes are on the crystal's structure and ground state.", "Spin–orbit coupling takes the ground state's density of states at the Fermi level from 0.26 to 0.20 per eV per atom."]}, "run_times": {"this_property": ["Our DFT code, r²SCAN single point with density of states, 2 runs (7 atoms, 9×9×9 k-mesh, 17×17×17 k-mesh for the density of states): 37 s to 1.7 min each on 16 vCPUs (Intel Xeon).", "Of these, the runs added for the analysis of the shells (methods run: r²SCAN) used 9.9 vCPU-minutes.", "Of these, the runs added for the analysis of the Fermi level (methods run: r²SCAN) used 27 vCPU-minutes.", "A calculation may also rest on runs that weren't added for it."]}}